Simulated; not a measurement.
{"formula": "LaMnOSe2", "space_group": "C2/m", "property": "phonon spectrum", "method": {"name": "harmonic phonons by finite displacements in r²SCAN", "program": "The DFT code for the forces and phonopy 4.13 for the interpolation, with our own scripts for the force constants and sums", "known_error": "In our tests on crystals that r²SCAN makes magnetic metals, the highest optical frequency at Γ, without any longitudinal shift, was typically 4% from the measured one and at worst 19% (12 crystals), but it gave a stable ferromagnet (hcp Co) a large imaginary mode in two programs."}, "notes": ["The force constants are from frozen waves at 6 distinct wavevectors, on a superlattice that is at least 7 Å across.", "The electrons are smeared by 0.15 eV, which weakens any anomaly that comes from the Fermi surface.", "On a superlattice under 10 Å across the displacements may be off by 5% or more, since it has few of the long waves on which they rest.", "The sums over the modes are given whether or not the crystal survives to each temperature, and leave out anharmonicity, thermal expansion, the electrons' part and the spins' part.", "The k-points can move a metal's low modes far: in our tests a denser mesh raised one by half in one metal, and made a large imaginary one real in another.", "An instability that the Fermi surface causes between the calculated wavevectors could be missed, as could a weak one to a uniform strain.", "The Debye temperature is that of a Debye spectrum with the same mean frequency, and can lie far from the usual one, which rests on the sound waves.", "The dispersion's lines are in the reciprocal axes of the conventional cell, and run from Γ up to the wave that doubles the primitive cell. A point with * is interpolated, which is least sure for the lowest branches, and can make a real mode imaginary. On a superlattice under 10 Å across, a low mode with * can be off by half or more, as one was in our test of HfVGe.", "Wavevectors q are in the reciprocal axes of the conventional cell.", "The remaining notes are on the crystal's structure and ground state.", "Without a U, r²SCAN can turn an insulating sulfide or selenide with moments into a metal, as r²SCAN did GaV₄S₈ in our tests, though most such metals had no gap in HSE06 either.", "r²SCAN can give a metal moments that are too large, or that the real one lacks, and can choose the wrong order."], "structure": {"cell": {"a": 11.499, "b": 3.968, "c": 8.569, "beta": 90.97}, "sites": [["La", "4i", 0.2288, 0, 0.6925], ["Mn", "2a", 0, 0, 0], ["Mn", "2d", 0, 0.5, 0.5], ["O", "4i", 0.3361, 0, 0.4429], ["Se", "4i", 0.0467, 0, 0.2975], ["Se", "4i", 0.3571, 0, 0.029]], "relaxed_in": "r²SCAN", "starting_structure": "a guess, made by putting other elements into another crystal's structure, and relaxing or resizing it with learned potentials"}, "values": {"has_imaginary_modes": false, "highest_frequency_cm-1": 521, "optical_frequencies_at_gamma_cm-1": [76, 82, 87, 88, 100, 103, 112, 117, 118, 139, 141, 143, 143, 151, 161, 173, 182, 192, 200, 218, 237, 322, 333, 356, 362, 428, 474], "frequencies_at_zone_boundary_cm-1": {"q = (0, 0, 1/2)": [39, 41, 41, 52, 76, 86, 101, 101, 109, 110, 114, 116, 117, 133, 137, 148, 161, 161, 171, 183, 188, 207, 219, 236, 320, 333, 356, 369, 419, 479], "q = (1, 0, 1/2)": [61, 67, 74, 80, 83, 91, 96, 99, 109, 113, 119, 119, 129, 129, 135, 142, 153, 153, 164, 196, 197, 204, 217, 235, 251, 317, 342, 369, 373, 518], "q = (1, 0, 0)": [64, 67, 68, 72, 89, 95, 98, 101, 103, 107, 115, 125, 128, 130, 138, 139, 144, 154, 164, 196, 197, 206, 215, 224, 237, 317, 343, 367, 369, 521], "q = (1/2, 1/2, 1/2)": [75, 76, 88, 96, 100, 103, 109, 110, 115, 117, 127, 129, 132, 139, 141, 145, 150, 163, 167, 191, 194, 207, 215, 234, 262, 307, 317, 403, 409, 479], "q = (1/2, 1/2, 0)": [76, 82, 89, 95, 97, 107, 110, 111, 114, 125, 126, 131, 131, 135, 147, 150, 158, 159, 169, 192, 192, 201, 210, 232, 248, 304, 317, 401, 408, 479]}, "dispersion_cm-1": {"(ζ, 0, 0)": {"ζ = 0": [0, 0, 0, 76, 82, 87, 88, 100, 103, 112, 117, 118, 139, 141, 143, 143, 151, 161, 173, 182, 192, 200, 218, 237, 322, 333, 356, 362, 428, 474], "ζ = 1/2*": [35, 38, 63, 81, 87, 88, 92, 93, 101, 107, 116, 117, 131, 136, 143, 147, 152, 162, 162, 189, 195, 202, 217, 234, 304, 324, 329, 364, 389, 507], "ζ = 1": [64, 67, 68, 72, 89, 95, 98, 101, 103, 107, 115, 125, 128, 130, 138, 139, 144, 154, 164, 196, 197, 206, 215, 224, 237, 317, 343, 367, 369, 521]}, "(0, ζ, 0)": {"ζ = 0": [0, 0, 0, 76, 82, 87, 88, 100, 103, 112, 117, 118, 139, 141, 143, 143, 151, 161, 173, 182, 192, 200, 218, 237, 322, 333, 356, 362, 428, 474], "ζ = 1/2*": [72, 84, 88, 97, 100, 106, 108, 112, 116, 120, 125, 129, 131, 139, 148, 150, 157, 160, 169, 191, 192, 203, 210, 232, 252, 306, 311, 388, 420, 479], "ζ = 1": [64, 67, 68, 72, 89, 95, 98, 101, 103, 107, 115, 125, 128, 130, 138, 139, 144, 154, 164, 196, 197, 206, 215, 224, 237, 317, 343, 367, 369, 521]}, "(0, 0, ζ)": {"ζ = 0": [0, 0, 0, 76, 82, 87, 88, 100, 103, 112, 117, 118, 139, 141, 143, 143, 151, 161, 173, 182, 192, 200, 218, 237, 322, 333, 356, 362, 428, 474], "ζ = 1/4*": [19, 23, 43, 61, 68, 94, 97, 103, 105, 112, 117, 117, 124, 137, 139, 146, 157, 161, 172, 183, 190, 204, 219, 236, 321, 333, 356, 366, 423, 477], "ζ = 1/2": [39, 41, 41, 52, 76, 86, 101, 101, 109, 110, 114, 116, 117, 133, 137, 148, 161, 161, 171, 183, 188, 207, 219, 236, 320, 333, 356, 369, 419, 479]}}, "density_of_states": {"bin_width_cm-1": 40, "percent_of_modes": [1, 9, 24, 25, 11, 10, 2, 4, 4, 5, 2, 1, 2, 0]}, "mean_frequency_cm-1": 181, "mean_frequency_by_element_cm-1": {"La": 117, "Mn": 190, "O": 343, "Se": 127}, "debye_temperature_of_the_mean_frequency_K": 347, "widest_gap_cm-1": 39, "branch_groups": [{"branches": 29, "range_cm-1": [0, 428], "kinetic_energy_percent": {"Se": 41, "La": 21, "Mn": 20, "O": 18}}, {"branches": 1, "range_cm-1": [467, 521], "kinetic_energy_percent": {"O": 76, "Mn": 23}}], "zero_point_energy_meV_per_atom": 33.6, "vibrational_free_energy_meV_per_atom": {"50 K": 33, "100 K": 29, "200 K": 10, "298 K": -19, "600 K": -152, "1000 K": -387}, "vibrational_entropy_J_per_K_mol_atoms": {"50 K": 3.5, "100 K": 11.4, "200 K": 24.3, "298 K": 33.2, "600 K": 49.9, "1000 K": 62.5}, "isochoric_heat_capacity_J_per_K_mol_atoms": {"50 K": 7.5, "100 K": 15.4, "200 K": 21.2, "298 K": 23.1, "600 K": 24.4, "1000 K": 24.8}, "isochoric_specific_heat_at_298_K_J_per_g_K": 0.313, "mean_on_site_force_constant_N_per_m": {"La": 129, "Mn": 138, "O": 119, "Se": 82}, "rms_displacement_along_one_axis_at_298_K_Å": {"La": 0.081, "Mn": 0.088, "O": 0.093, "Se": 0.094}, "rms_displacement_along_one_axis_at_0_K_Å": {"La": 0.035, "Mn": 0.044, "O": 0.06, "Se": 0.044}, "rms_displacement_by_axis_at_298_K_Å": {"La": {"a": 0.084, "b": 0.074, "c": 0.085}, "Mn": {"a": 0.08, "b": 0.093, "c": 0.09}, "O": {"a": 0.098, "b": 0.086, "c": 0.093}, "Se": {"a": 0.091, "b": 0.097, "c": 0.093}}}, "ground_state": {"method": "r²SCAN", "program": "dft", "energy_above_hull_meV_per_atom": 2, "magnetic_order": "ferromagnetic"}, "notes_on_the_results": {"notes": ["The zone's boundary is listed only where a wave doubles the cell. The softest mode there has 74% of its kinetic energy on Se and 19% on Mn, and moves the atoms mostly along b.", "The forces are those of its calculated ferromagnetic order at 0 K."]}, "run_times": {"this_property": ["r²SCAN single point, 90 runs (spin-polarised): from 29 s (10 atoms, 384 k-points) to 3.0 min (20 atoms, 192 k-points) on 16 vCPUs (AMD EPYC), summing to 2.8 h.", "phonopy, phonon spectrum and thermal properties from given force constants (10 atoms): 2 s on 4 vCPUs (AMD EPYC).", "phonopy, phonon density of states from given force constants (10 atoms): 2 s on 4 vCPUs (AMD EPYC).", "phonopy, phonon dispersion from given force constants (10 atoms): 2 s on 4 vCPUs (AMD EPYC).", "Together these used 45 vCPU-hours."]}}